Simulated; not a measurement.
{"series": "Local modes of P on a site of C paired with another defect, in 4H-SiC", "what_changes": "the partner, with the pair's charge", "about": "These values are gathered from the members' own records, and the series may have further members that aren't given here. A pair of members is compared in the methods that have both. The methods disagree on it if two put it in opposite orders, each by more than any stated margin, and it's otherwise too close to tell if one is within that margin. Signs are counted likewise. A percentage is null where the mean size is within the margin. Agreement between methods doesn't show that they're right.", "quantities": [{"quantity": "the harmonic wavenumber of the highest local vibrational mode of the defect's light atoms and their neighbours, in cm⁻¹", "methods_and_checks": ["Plane-wave PAW DFT in VASP, by finite displacements, in cells of 64 to 224 sites. Each method relaxes the defect itself, on one fixed lattice. A mode counts as local only outside the host's phonon bands, so a defect with none may still vibrate faster than one whose mode lies in a gap between them. Another method's value is for the mode that is highest in r²SCAN, though it may not be that method's own highest. It's r²SCAN's value times their ratio, which may be from a smaller cell or fewer k-points. A small v is a vacancy. For modes of heavier atoms, r²SCAN passed a check against 45 measured lines in semiconductors, with none in an oxide. It found no mode for one. Its harmonic values of the rest were 2.0% off on average and 9% at worst, and its changes between defects in one host were 8% off, with the right sign in 269 of the 270 that were over 3%. HSE06 was about 2% off, and PBEsol and RPBE 3 to 4% too low."], "members": [{"member": "P_C–v_C(+1)", "note": "In r²SCAN no such mode was found."}, {"member": "P_C–v_C(-1)", "note": "In r²SCAN no such mode was found. Its form may be metastable in r²SCAN."}, {"member": "P_C–v_Si(-3)", "note": "In r²SCAN no such mode was found."}, {"member": "P_C–P_Si(0)", "note": "In r²SCAN it lies in the gap between the host's phonon bands, from 627 to 740 cm⁻¹. It's mostly a motion of the atoms about the light ones.", "r²SCAN": 720.0, "HSE06": 725.0, "PBEsol": 712.0, "RPBE": 713.0}, {"member": "Cl_C–P_C(-1)", "note": "In r²SCAN it lies in the gap between the host's phonon bands, from 627 to 740 cm⁻¹. The light atom with the largest share is P (45%), which is nearest to Si at 2.09 Å and Si at 2.12 Å.", "r²SCAN": 664.0, "HSE06": 665.0, "PBEsol": 643.0, "RPBE": 651.0}, {"member": "Cl_C–P_C(0)", "note": "In r²SCAN it lies in the gap between the host's phonon bands, from 627 to 740 cm⁻¹. The light atom with the largest share is P (23%), which is nearest to Si at 2.09 Å and Si at 2.12 Å.", "r²SCAN": 678.0, "HSE06": 682.0, "PBEsol": 671.0, "RPBE": 674.0}, {"member": "P_C–Sc_Si(+1)", "note": "In r²SCAN no such mode was found."}, {"member": "P_C–Sc_Si(0)", "note": "In r²SCAN no such mode was found."}, {"member": "P_C–Ti_Si(+1)", "note": "In r²SCAN no such mode was found."}, {"member": "P_C–Ti_Si(0)", "note": "In r²SCAN no such mode was found."}, {"member": "P_C–V_Si(+1)", "note": "In r²SCAN no such mode was found."}, {"member": "P_C–V_Si(+2)", "note": "In r²SCAN no such mode was found."}, {"member": "P_C–V_Si(0)", "note": "In r²SCAN no such mode was found."}, {"member": "Ga_Si–P_C(0)", "note": "In r²SCAN it lies in the gap between the host's phonon bands, from 627 to 740 cm⁻¹. The light atom with the largest share is P (39%), which is nearest to Si at 2.12 Å and Si at 2.12 Å.", "r²SCAN": 644.0, "HSE06": 645.0, "PBEsol": 627.0, "RPBE": 633.0}], "agreement": {"margin": 10.0, "all methods": {"on_each_member's_sign": {"agree": 4, "disagree": 0}, "on_each_pair's_order": {"agree": 6, "disagree": 0}}, "HSE06 against r²SCAN": {"on_each_member's_sign": {"agree": 4, "disagree": 0}, "on_each_pair's_order": {"agree": 6, "disagree": 0}, "mean_difference": 2.75, "mean_absolute_difference_as_percent_of_the_mean_size": 0.4, "mean_absolute_difference_in_changes_between_members_as_percent_of_their_mean_size": 6.2}, "PBEsol against r²SCAN": {"on_each_member's_sign": {"agree": 4, "disagree": 0}, "on_each_pair's_order": {"agree": 6, "disagree": 0}, "mean_difference": -13.2, "mean_absolute_difference_as_percent_of_the_mean_size": 2.0, "mean_absolute_difference_in_changes_between_members_as_percent_of_their_mean_size": 21.1}, "RPBE against r²SCAN": {"on_each_member's_sign": {"agree": 4, "disagree": 0}, "on_each_pair's_order": {"agree": 6, "disagree": 0}, "mean_difference": -8.75, "mean_absolute_difference_as_percent_of_the_mean_size": 1.3, "mean_absolute_difference_in_changes_between_members_as_percent_of_their_mean_size": 12.8}}}]}